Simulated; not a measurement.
{"formula": "NbTe2", "space_group": "P6_3/mmc", "property": "electron–phonon coupling and superconductivity", "method": {"name": "An attempt at harmonic phonons and their coupling to the electrons by linear response in r²SCAN, without spin–orbit coupling", "program": "dft", "known_error": "In our tests, several metals that have been made had an imaginary phonon in PBEsol, and of the 48 that didn't, three had one in r²SCAN."}, "notes": ["The run wasn't on the structure given, but on the one to which it relaxes again in r²SCAN without dispersion forces or moments.", "The remaining notes are on the crystal's structure and ground state.", "r²SCAN+rVV10 can give a metal moments that are too large, or that the real one lacks, and can choose the wrong order."], "caution": "The crystal's structure or ground state is in some doubt; see the notes after the results.", "values": {"electron_phonon_coupling_lambda": null, "superconducting_temperature_K": null}, "structure": {"cell": {"a": 3.712, "c": 13.801}, "sites": [["Nb", "2b", 0, 0, 0.25], ["Te", "4f", "1/3", "2/3", 0.1185]], "relaxed_in": "r²SCAN+rVV10", "starting_structure": "a guess, made by putting other elements into a known structure and scaling its cell"}, "ground_state": {"method": "r²SCAN+rVV10", "program": "dft", "energy_above_hull_meV_per_atom": 0, "magnetic_order": "antiferromagnetic", "kind_of_order_is_decided_in_this_method": false}, "notes_on_the_results": {"notes": ["No value is given. The ground state has moments, which a run in PBEsol didn't keep, and this calculation is of the crystal without them.", "In r²SCAN it has an imaginary harmonic phonon, of 5.6i meV at q = (0.33, 0, 0) in the reciprocal axes of the cell that is given. The crystal may distort, or be held by its atoms' own motion, or the functional may be wrong. In that phonon, Nb has 66% of the atoms' mean square displacement and Te 34%. That displacement is 73% in the plane of a and b and 27% along c. Of the mean square motion between Nb and its nearest neighbours (Te), 5% is along the bonds and the rest across them.", "The remaining notes are on the crystal's structure and ground state.", "The magnetic order is undecided, since the lowest states are too close to rank with confidence."]}, "run_times": {"this_property": ["r²SCAN single point (6 atoms, 72 k-points): 6 s on 4 vCPUs (Intel Xeon).", "r²SCAN relaxation (6 atoms, 300 k-points, 5 steps): 19 s on 4 vCPUs (Intel Xeon).", "r²SCAN relaxation (6 atoms, 676 k-points, 4 steps): 7 s on 16 vCPUs (AMD EPYC).", "r²SCAN DFPT electron–phonon coupling with its ground state, Boltzmann resistivity and Eliashberg equations, stopped early after an imaginary phonon (6 atoms, 243 k-points, 9-point q-mesh): 67 s on 16 vCPUs (AMD EPYC).", "Together these used 21 vCPU-minutes."]}}